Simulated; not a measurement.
{"formula": "Y15HfO24", "space_group": "C2", "property": "magnetic ground state among collinear orders", "method": {"name": "r²SCAN", "program": "dft", "known_error": "On oxides and halides that come out as metals without a U in our tests, it told rightly whether a magnet has a net moment or is an antiferromagnet in 25 of 44, and gave moments to 32 of 38 that have no magnetic order. Its competing phases and elements may have used one too. Put on one zero, their energies agreed within 0.13 meV per atom in nine of ten, but about one magnetic run in fifty ended in another state."}, "notes": ["The moments are spins alone, and a site's is that within a sphere whose radius is about 0.4 of its atom's shortest bond.", "A label such as Y4 counts that element's sites, in the structure's order.", "The values with spin–orbit coupling rest on a further run, with no atom moved and the spins started along c. All the others leave it out.", "The polarisation is averaged over about 0.1 eV.", "Without a U, r²SCAN can turn an insulating oxide or halide with moments into a metal.", "r²SCAN can give a metal moments that are too large, or that the real one lacks, and can choose the wrong order."], "caution": "Some of these results are doubtful; see the notes after them.", "structure": {"cell": {"a": 14.941, "b": 10.574, "c": 10.577, "beta": 134.9}, "sites": [["Y", "2a", 0, 0.0028, 0], ["Y", "2a", 0, 0.5, 0], ["Y", "2b", 0, 0.5612, 0.5], ["Y", "4c", -0.0055, 0.2769, 0.2407], ["Y", "4c", 0.0016, 0.7821, 0.7501], ["Y", "4c", 0.2187, 0.0311, 0.4709], ["Y", "4c", 0.221, 0.5325, 0.9678], ["Y", "4c", 0.252, 0.7785, 0.7232], ["Y", "4c", 0.2497, 0.7807, 0.2205], ["Hf", "2b", 0, 0.0635, 0.5], ["O", "4c", 0.0911, 0.9183, 0.4909], ["O", "4c", 0.1019, 0.15, 0.2154], ["O", "4c", 0.1011, 0.4086, 0.7104], ["O", "4c", 0.0999, 0.6527, 0.9899], ["O", "4c", 0.1236, 0.1286, 0.7609], ["O", "4c", 0.1305, 0.6417, 0.4778], ["O", "4c", 0.129, 0.9186, 0.979], ["O", "4c", 0.1297, 0.4194, 0.2799], ["O", "4c", 0.1314, 0.1767, 0.5167], ["O", "4c", 0.1425, 0.3838, 0.0208], ["O", "4c", 0.1363, 0.6821, 0.7555], ["O", "4c", 0.1437, 0.8784, 0.268]], "relaxed_in": "r²SCAN", "starting_structure": "a guess, made by putting other elements into another crystal's structure, and relaxing or resizing it with learned potentials"}, "values": {"magnetic_order": "ferromagnetic", "kind_of_order_is_decided_in_this_method": false, "net_moment_μB_per_formula_unit": 1.0, "magnetisation_T": 0.02, "site_moments_μB": {"Y4": 0.03}, "spin_polarisation_at_fermi_level_percent": 100, "whole_band_gap_of_the_insulating_spin_eV": 4.65, "with_spin_orbit": {"net_spin_moment_μB_per_formula_unit": 1.0}, "without_it_on_the_same_k_points": {"net_spin_moment_μB_per_formula_unit": 1.0}, "list_of_orders": [{"order": "parallel spins", "energy_meV_per_magnetic_atom": -12.3}, {"order": "no moments", "energy_meV_per_magnetic_atom": 0}]}, "ground_state": {"method": "r²SCAN", "program": "dft", "energy_above_hull_meV_per_atom": 27}, "notes_on_the_results": {"notes": ["By their coarse meshes of k-points, the list's energies can be several meV off.", "The magnetic order is undecided, since no order with opposed spins was tried. The values are for parallel spins.", "This is the lowest state found from two collinear starts. The list's distances and energies, per magnetic atom, are from rougher runs with fewer k-points, on the structure relaxed from parallel spins. With the two compared states relaxed and with the full k-points, the best other state lies 21 meV per magnetic atom higher. Most of the moment lies outside the spheres of the atoms that count as magnetic, so these energies aren't couplings between those atoms' spins. The atoms that count as magnetic here are 1/3 of the Y.", "It is a half-metal, with its gap in the minority spin."]}}